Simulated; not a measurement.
{"material": "P6₃/mmc InGaO₃(0001) on P4₂/mnm MgF₂(101)", "family": "junctions of semiconductors and insulators", "design": {"substrate": "MgF2", "film": "InGaO3", "fit": 1}, "method": "One abrupt interface between two stoichiometric slabs in vacuum, at 0 K, with the film strained to the substrate. Indices are on the axes of each space group's standard setting. Each crystal was relaxed beforehand in r²SCAN+rVV10 in VASP. The learned potential PET-MAD ranked its faces and endings, and with D3 chose the arrangement, and but for magnetic metals and some other magnets set the film's thinning and inner displacements and each slab's far face, which DFT holds as they are. r²SCAN+rVV10 in our DFT code (PAW, 480 eV, dipole correction) relaxed up to 6 Å on each side of the interface, and the same atoms of each slab alone, for up to three pairs of endings. The values are those of the pair with the highest work of separation less the cost of its two cuts, which is the potential's less what the bare slabs gain in DFT. Band edges are those of the unstrained bulk crystals in HSE06, plus any spin–orbit shift from r²SCAN in VASP, lined up by the atoms' potentials in each slab's middle, and followed to the interface along any field there.", "check_against_measurements": {"summary": "The valence offsets were compared with published measurements on 103 pairs, whatever face was measured, and the conduction offsets on 40, many of them derived from measured gaps. They were 0.91 and 0.93 eV off (root mean square). Half of the valence offsets were within 0.38 eV, but 19 missed by over 1 eV, and the worst by 3.9 eV. Sorted afterwards, those with a face that is said to be made neutral by a partly filled plane, or with a warning of a field, did no better than predicting no change, and those with a gap of over 6 eV were about 1.2 eV off. The work and the dipole are unchecked. About a fifth of the library was added after this comparison: most of its magnets, ordered alloys and semimetals, every crystal of over 24 atoms, and those with Pr, Nd or a noble gas.", "properties": {"valence offset": {"bar": "missed, with a mean error in a change of 0.92 eV, against a bar of 0.35 and 1.76 for predicting no change", "least_change_taken_as_resolved": "0.95 eV"}, "conduction offset": {"bar": "missed, with a mean error in a change of 0.70 eV, against a bar of 0.35 and 1.42 for predicting no change", "least_change_taken_as_resolved": "0.95 eV"}}}, "warnings": ["Nothing tests how far the two crystals would react in time, or whether this interface could be grown. Other faces, endings or oxygen contents can give very different values."], "caution": "Some of these results are doubtful; see the notes after them.", "substrate": {"formula": "MgF2", "space_group": "P4_2/mnm", "lattice_lengths_A": [4.586, 4.586, 3.027], "face": "(101)", "cells_in_the_ending": 1, "outer_planes_before_relaxing": "F₂, Mg₂ at 0.8 Å, F₂ at 1.5 Å, F₂ at 2.5 Å", "on_the_relaxed_bare_face": "each element's outermost atom lies at a depth of 0.0 Å for F and 0.8 Å for Mg", "hse06_gap_eV": 9.63, "r2scan_rvv10_gap_without_spin_orbit_coupling_eV": 8.14, "spin_orbit_coupling_included": false, "bare_ionisation_energy_eV": 10.64, "bare_electron_affinity_eV": 1.01}, "film": {"formula": "InGaO3", "space_group": "P6_3/mmc", "lattice_lengths_A": [3.322, 3.322, 12.027], "face": "(0001)", "cells_in_the_ending": 2, "outer_planes_before_relaxing": "GaO, O₂ at 2.0 Å", "on_the_relaxed_bare_face": "each element's outermost atom lies at a depth of 0.0 Å for O, 0.6 Å for Ga and 3.4 Å for In", "note": "The lattice lengths are the unstrained crystal's, and the bare levels the strained film's.", "hse06_gap_eV": 3.3, "r2scan_rvv10_gap_without_spin_orbit_coupling_eV": 2.19, "spin_orbit_coupling_included": true, "bare_ionisation_energy_eV": 7.76, "bare_electron_affinity_eV": 4.46}, "fit": "8 cells of InGaO₃(0001) on 3 of MgF₂(101), with [01-10] along [10-1], in 75.6 Å² and 264 atoms; the film is strained by +3.6% and −4.5% in the plane and +0.5% along its normal", "values": {"valence_offset_eV": 2.46, "conduction_offset_eV": -3.87, "work_of_separation_J_per_m2": 0.83, "shortest_distance_across_A": 1.91, "interface_dipole_eV": -0.42, "alignment": "straddling (type I), with the lower conduction edge in InGaO₃ and the higher valence edge in InGaO₃"}, "standard_errors": {}, "definitions": {"valence_offset_eV": "The film's valence edge less the substrate's.", "conduction_offset_eV": "The film's conduction edge less the substrate's.", "work_of_separation_J_per_m2": "The energy to part the interface into two relaxed slabs, with the film still strained.", "shortest_distance_across_A": "The shortest distance between an atom of the substrate and one of the film.", "interface_dipole_eV": "How far joining raises the film's levels against the substrate's, from where a common vacuum level puts them."}, "search": ["the learned potential PET-MAD, with D3's dispersion, relaxed 32 placings, and has a work of separation of 0.85 J/m² for this one", "MgF₂ ends, before relaxing and in one cell of its face, in F₂, Mg₂ at 0.8 Å, F₂ at 1.5 Å, F₂ at 2.5 Å", "InGaO₃(0001) is made neutral by a partly filled outer plane, and ends, before relaxing and in 2 cells of its face, in GaO, O₂ at 2.0 Å"], "other_endings": [], "bonding": "shortest distance across 1.91 Å (O–Mg, the film's atom first); contacts within 1.17 times their covalent radii and 0.7 Å of both atoms' shortest: O–Mg 5.3 per nm² at 1.91–2.14 Å, Ga–F 2.6 per nm² at 1.92–1.94 Å, Ga–Mg 1.3 per nm² at 2.71 Å", "structure": {"cell_A": [[0.0, 5.495, 0.0], [-13.759, 0.0, 0.0], [0.0, 0.0, 53.76]], "symbols": "F F Mg Mg F F F F Mg Mg F F F F Mg Mg F F F F Mg Mg F F F F Mg Mg F F F F Mg Mg F F F F Mg Mg F F F F Mg Mg F F F F Mg Mg F F F F Mg Mg F F F F Mg Mg F F F F Mg Mg F F F F Mg Mg F F F F Mg Mg F F F F Mg Mg F F F F Mg Mg F F F F Mg Mg F F F F Mg Mg F F F F Mg Mg F F F F Mg Mg F F F F Mg Mg F F F F Mg Mg F F F F Mg Mg F F F F Mg Mg F F Ga O O O In In O O Ga O Ga O O O In In O O Ga O Ga O O O In In O O O Ga Ga O O O In In O O Ga O Ga O O O In In O O Ga O Ga O O O In In O O O Ga Ga O O O In In O O Ga O Ga O O O In In O O Ga O Ga O O O In In O O O Ga Ga O O O In In O O Ga O Ga O O O In In O O Ga O Ga O O O In In O O O Ga", "substrate_atoms": 144, "positions_from_the_learned_potential_A": [[-7.79, 5.0, 7.17], [-8.26, 2.26, 7.17], [-9.04, 0.72, 7.96], [-7.01, 3.47, 7.96], [-5.99, 1.84, 8.63], [-5.48, 4.58, 8.63], [-7.78, 3.35, 9.75], [-8.27, 0.6, 9.75], [-9.19, 4.5, 10.46], [-6.86, 1.75, 10.46], [-5.98, 0.16, 11.23], [-5.48, 2.9, 11.23], [-7.78, 1.68, 12.24], [-8.27, 4.43, 12.24], [-9.17, 2.84, 13.0], [-6.88, 0.09, 13.0], [-5.97, 4.0, 13.76], [-5.49, 1.25, 13.76], [-7.78, 0.01, 14.76], [-8.27, 2.76, 14.76], [-9.17, 1.17, 15.53], [-6.88, 3.92, 15.53], [-5.97, 2.33, 16.29], [-5.49, 5.08, 16.29], [-7.78, 3.84, 17.29], [-8.27, 1.1, 17.29], [-9.17, 5.0, 18.05], [-6.88, 2.25, 18.05], [-5.97, 0.66, 18.82], [-5.49, 3.41, 18.82], [-7.78, 2.18, 19.81], [-8.27, 4.92, 19.81], [-9.17, 3.33, 20.58], [-6.88, 0.59, 20.58], [-6.02, 4.46, 21.34], [-5.47, 1.73, 21.31], [-7.77, 0.53, 22.36], [-8.32, 3.27, 22.38], [-9.16, 1.64, 23.18], [-6.94, 4.41, 23.18], [-6.04, 2.78, 23.85], [-5.42, 0.02, 23.71], [-7.75, 4.38, 25.1], [-8.3, 1.63, 24.97], [-9.23, 0.06, 25.92], [-6.77, 2.7, 25.76], [-5.89, 1.0, 26.18], [-5.11, 3.83, 26.11], [-3.21, 5.0, 7.17], [-3.68, 2.26, 7.17], [-4.46, 0.72, 7.96], [-2.42, 3.47, 7.96], [-1.4, 1.84, 8.63], [-0.9, 4.58, 8.63], [-3.2, 3.35, 9.75], [-3.68, 0.6, 9.75], [-4.61, 4.5, 10.46], [-2.27, 1.75, 10.46], [-1.4, 0.16, 11.23], [-0.9, 2.9, 11.23], [-3.2, 1.68, 12.24], [-3.68, 4.43, 12.24], [-4.59, 2.84, 13.0], [-2.29, 0.09, 13.0], [-1.39, 4.0, 13.76], [-0.9, 1.25, 13.76], [-3.2, 0.01, 14.76], [-3.68, 2.76, 14.76], [-4.59, 1.17, 15.53], [-2.29, 3.92, 15.53], [-1.39, 2.33, 16.29], [-0.9, 5.08, 16.29], [-3.2, 3.84, 17.29], [-3.68, 1.1, 17.29], [-4.59, 5.0, 18.05], [-2.29, 2.25, 18.05], [-1.39, 0.66, 18.82], [-0.9, 3.41, 18.82], [-3.2, 2.18, 19.81], [-3.68, 4.92, 19.81], [-4.59, 3.33, 20.58], [-2.29, 0.59, 20.58], [-1.37, 4.5, 21.34], [-0.92, 1.76, 21.33], [-3.16, 0.53, 22.34], [-3.68, 3.28, 22.36], [-4.61, 1.69, 23.07], [-2.26, 4.42, 23.11], [-1.38, 2.84, 23.94], [-0.89, 0.09, 23.9], [-2.97, 4.48, 24.94], [-3.61, 1.58, 24.78], [-4.55, 5.47, 25.44], [-2.38, 2.77, 25.72], [-0.93, 1.32, 26.71], [-0.8, 3.97, 26.63], [-12.38, 5.0, 7.17], [-12.85, 2.26, 7.17], [-13.63, 0.72, 7.96], [-11.6, 3.47, 7.96], [-10.57, 1.84, 8.63], [-10.07, 4.58, 8.63], [-12.37, 3.35, 9.75], [-12.86, 0.6, 9.75], [-0.02, 4.5, 10.46], [-11.45, 1.75, 10.46], [-10.57, 0.16, 11.23], [-10.07, 2.9, 11.23], [-12.37, 1.68, 12.24], [-12.85, 4.43, 12.24], [0.0, 2.84, 13.0], [-11.47, 0.09, 13.0], [-10.56, 4.0, 13.76], [-10.08, 1.25, 13.76], [-12.37, 0.01, 14.76], [-12.85, 2.76, 14.76], [0.0, 1.17, 15.53], [-11.47, 3.92, 15.53], [-10.56, 2.33, 16.29], [-10.08, 5.08, 16.29], [-12.37, 3.84, 17.29], [-12.85, 1.1, 17.29], [0.0, 5.0, 18.05], [-11.47, 2.25, 18.05], [-10.56, 0.66, 18.82], [-10.08, 3.41, 18.82], [-12.37, 2.18, 19.81], [-12.85, 4.92, 19.81], [0.0, 3.33, 20.58], [-11.47, 0.59, 20.58], [-10.57, 4.49, 21.33], [-10.07, 1.73, 21.36], [-12.37, 0.52, 22.35], [-12.86, 3.28, 22.35], [-0.03, 1.68, 23.08], [-11.42, 4.43, 23.11], [-10.59, 2.81, 23.86], [-10.0, 0.01, 23.92], [-12.36, 4.36, 24.89], [-12.94, 1.63, 24.79], [-13.69, 0.02, 25.62], [-11.53, 2.71, 25.58], [-10.94, 0.94, 26.17], [-10.1, 3.7, 26.66], [-6.11, 4.02, 45.95], [-7.83, 4.06, 46.59], [-7.82, 0.92, 44.08], [-6.1, 3.74, 44.15], [-6.1, 1.8, 43.11], [-7.82, 4.63, 42.96], [-9.54, 5.47, 41.95], [-7.83, 2.75, 42.01], [-9.55, 0.06, 40.02], [-6.11, 1.95, 40.02], [-7.83, 2.81, 40.02], [-7.83, 4.7, 40.02], [-9.55, 5.49, 38.06], [-7.83, 2.75, 38.06], [-6.11, 1.86, 37.0], [-7.83, 4.61, 37.0], [-7.83, 0.97, 35.94], [-6.11, 3.72, 35.94], [-7.83, 0.91, 33.98], [-6.11, 1.77, 33.98], [-6.11, 3.66, 33.98], [-7.83, 4.52, 33.98], [-7.79, 0.94, 32.1], [-6.09, 3.86, 31.98], [-6.13, 1.89, 31.16], [-7.9, 4.64, 30.88], [-9.58, 0.08, 30.0], [-7.92, 2.7, 30.08], [-6.5, 2.79, 27.78], [-7.54, 1.56, 28.64], [-9.55, 4.02, 45.95], [-11.27, 4.06, 46.59], [-11.26, 0.92, 44.08], [-9.54, 3.74, 44.15], [-9.54, 1.8, 43.11], [-11.26, 4.63, 42.96], [-12.98, 5.47, 41.95], [-11.26, 2.75, 42.01], [-12.99, 0.06, 40.02], [-9.55, 1.95, 40.02], [-11.27, 2.81, 40.02], [-11.27, 4.7, 40.02], [-12.99, 5.49, 38.06], [-11.27, 2.75, 38.06], [-9.55, 1.86, 37.0], [-11.27, 4.61, 37.0], [-11.27, 0.97, 35.94], [-9.55, 3.72, 35.94], [-11.27, 0.91, 33.98], [-9.54, 1.77, 33.98], [-9.55, 3.66, 33.98], [-11.26, 4.52, 33.98], [-11.32, 0.96, 32.07], [-9.59, 3.75, 32.06], [-9.56, 1.82, 31.21], [-11.26, 4.62, 30.83], [-12.98, 0.05, 29.85], [-11.05, 2.68, 29.82], [-9.03, 1.31, 27.63], [-10.6, 2.2, 28.08], [-12.99, 4.02, 45.95], [-0.95, 4.06, 46.59], [-0.94, 0.92, 44.08], [-12.98, 3.74, 44.15], [-12.98, 1.8, 43.11], [-0.94, 4.63, 42.96], [-2.66, 5.47, 41.95], [-0.95, 2.75, 42.01], [-2.67, 0.06, 40.02], [-12.99, 1.95, 40.02], [-0.95, 2.81, 40.02], [-0.95, 4.7, 40.02], [-2.67, 5.49, 38.06], [-0.95, 2.75, 38.06], [-12.99, 1.86, 37.0], [-0.95, 4.61, 37.0], [-0.95, 0.97, 35.94], [-12.99, 3.72, 35.94], [-0.95, 0.91, 33.98], [-12.98, 1.77, 33.98], [-12.98, 3.66, 33.98], [-0.95, 4.52, 33.98], [-0.96, 1.02, 31.99], [-12.98, 3.7, 31.95], [-12.95, 1.82, 31.0], [-0.91, 4.66, 30.85], [-2.69, 5.49, 29.91], [-0.81, 2.75, 29.66], [-12.32, 2.61, 27.42], [-0.28, 2.64, 27.94], [-2.67, 4.02, 45.95], [-4.39, 4.06, 46.59], [-4.38, 0.92, 44.08], [-2.66, 3.74, 44.15], [-2.66, 1.8, 43.11], [-4.38, 4.63, 42.96], [-6.1, 5.47, 41.95], [-4.39, 2.75, 42.01], [-6.11, 0.06, 40.02], [-2.67, 1.95, 40.02], [-4.39, 2.81, 40.02], [-4.39, 4.7, 40.02], [-6.11, 5.49, 38.06], [-4.39, 2.75, 38.06], [-2.67, 1.86, 37.0], [-4.39, 4.61, 37.0], [-4.39, 0.97, 35.94], [-2.67, 3.72, 35.94], [-4.39, 0.91, 33.98], [-2.67, 1.77, 33.98], [-2.67, 3.66, 33.98], [-4.39, 4.52, 33.98], [-4.39, 0.99, 32.01], [-2.59, 3.65, 31.96], [-2.65, 1.85, 30.81], [-4.29, 4.62, 31.01], [-6.5, 0.34, 29.66], [-4.5, 2.81, 29.9], [-3.08, 2.57, 27.48], [-4.71, 2.81, 28.01]], "relaxed_positions_A": [[-7.79, 5.0, 7.17], [-8.26, 2.26, 7.17], [-9.04, 0.72, 7.96], [-7.01, 3.47, 7.96], [-5.99, 1.84, 8.63], [-5.48, 4.58, 8.63], [-7.78, 3.35, 9.75], [-8.27, 0.6, 9.75], [-9.19, 4.5, 10.46], [-6.86, 1.75, 10.46], [-5.98, 0.16, 11.23], [-5.48, 2.9, 11.23], [-7.78, 1.68, 12.24], [-8.27, 4.43, 12.24], [-9.17, 2.84, 13.0], [-6.88, 0.09, 13.0], [-5.97, 4.0, 13.76], [-5.49, 1.25, 13.76], [-7.78, 0.01, 14.76], [-8.27, 2.76, 14.76], [-9.17, 1.17, 15.53], [-6.88, 3.92, 15.53], [-5.97, 2.33, 16.29], [-5.49, 5.08, 16.29], [-7.78, 3.84, 17.29], [-8.27, 1.1, 17.29], [-9.17, 5.0, 18.05], [-6.88, 2.25, 18.05], [-5.97, 0.66, 18.82], [-5.49, 3.41, 18.82], [-7.78, 2.18, 19.81], [-8.27, 4.92, 19.81], [-9.17, 3.33, 20.58], [-6.88, 0.59, 20.58], [-6.02, 4.46, 21.35], [-5.47, 1.73, 21.32], [-7.77, 0.53, 22.37], [-8.32, 3.27, 22.39], [-9.16, 1.64, 23.19], [-6.95, 4.41, 23.19], [-6.03, 2.79, 23.87], [-5.42, 0.02, 23.73], [-7.75, 4.37, 25.13], [-8.29, 1.62, 24.98], [-9.24, 0.05, 25.92], [-6.77, 2.69, 25.78], [-5.9, 0.98, 26.2], [-5.1, 3.82, 26.14], [-3.21, 5.0, 7.17], [-3.68, 2.26, 7.17], [-4.46, 0.72, 7.96], [-2.42, 3.47, 7.96], [-1.4, 1.84, 8.63], [-0.9, 4.58, 8.63], [-3.2, 3.35, 9.75], [-3.68, 0.6, 9.75], [-4.61, 4.5, 10.46], [-2.27, 1.75, 10.46], [-1.4, 0.16, 11.23], [-0.9, 2.9, 11.23], [-3.2, 1.68, 12.24], [-3.68, 4.43, 12.24], [-4.59, 2.84, 13.0], [-2.29, 0.09, 13.0], [-1.39, 4.0, 13.76], [-0.9, 1.25, 13.76], [-3.2, 0.01, 14.76], [-3.68, 2.76, 14.76], [-4.59, 1.17, 15.53], [-2.29, 3.92, 15.53], [-1.39, 2.33, 16.29], [-0.9, 5.08, 16.29], [-3.2, 3.84, 17.29], [-3.68, 1.1, 17.29], [-4.59, 5.0, 18.05], [-2.29, 2.25, 18.05], [-1.39, 0.66, 18.82], [-0.9, 3.41, 18.82], [-3.2, 2.18, 19.81], [-3.68, 4.92, 19.81], [-4.59, 3.33, 20.58], [-2.29, 0.59, 20.58], [-1.38, 4.5, 21.35], [-0.92, 1.76, 21.34], [-3.16, 0.53, 22.34], [-3.68, 3.28, 22.36], [-4.61, 1.68, 23.08], [-2.26, 4.41, 23.11], [-1.39, 2.83, 23.95], [-0.89, 0.08, 23.9], [-2.98, 4.48, 24.94], [-3.62, 1.58, 24.8], [-4.55, 5.47, 25.45], [-2.38, 2.77, 25.73], [-0.94, 1.32, 26.69], [-0.8, 3.96, 26.62], [-12.38, 5.0, 7.17], [-12.85, 2.26, 7.17], [-13.63, 0.72, 7.96], [-11.6, 3.47, 7.96], [-10.57, 1.84, 8.63], [-10.07, 4.58, 8.63], [-12.37, 3.35, 9.75], [-12.86, 0.6, 9.75], [-0.02, 4.5, 10.46], [-11.45, 1.75, 10.46], [-10.57, 0.16, 11.23], [-10.07, 2.9, 11.23], [-12.37, 1.68, 12.24], [-12.85, 4.43, 12.24], [0.0, 2.84, 13.0], [-11.47, 0.09, 13.0], [-10.56, 4.0, 13.76], [-10.08, 1.25, 13.76], [-12.37, 0.01, 14.76], [-12.85, 2.76, 14.76], [0.0, 1.17, 15.53], [-11.47, 3.92, 15.53], [-10.56, 2.33, 16.29], [-10.08, 5.08, 16.29], [-12.37, 3.84, 17.29], [-12.85, 1.1, 17.29], [0.0, 5.0, 18.05], [-11.47, 2.25, 18.05], [-10.56, 0.66, 18.82], [-10.08, 3.41, 18.82], [-12.37, 2.18, 19.81], [-12.85, 4.92, 19.81], [0.0, 3.33, 20.58], [-11.47, 0.59, 20.58], [-10.57, 4.49, 21.34], [-10.07, 1.73, 21.37], [-12.37, 0.51, 22.35], [-12.86, 3.28, 22.35], [-0.03, 1.68, 23.08], [-11.42, 4.43, 23.12], [-10.59, 2.8, 23.89], [-10.0, 0.0, 23.93], [-12.37, 4.35, 24.89], [-12.94, 1.62, 24.8], [-13.7, 0.01, 25.62], [-11.55, 2.7, 25.59], [-10.95, 0.93, 26.19], [-10.12, 3.7, 26.67], [-6.1, 4.02, 45.94], [-7.82, 4.06, 46.58], [-7.82, 0.91, 44.07], [-6.1, 3.73, 44.15], [-6.1, 1.8, 43.11], [-7.82, 4.63, 42.95], [-9.54, 5.47, 41.94], [-7.82, 2.74, 42.0], [-9.54, 0.06, 40.02], [-6.1, 1.95, 40.02], [-7.82, 2.81, 40.02], [-7.82, 4.7, 40.02], [-9.54, 5.49, 38.06], [-7.82, 2.74, 38.06], [-6.1, 1.86, 36.99], [-7.82, 4.61, 36.99], [-7.82, 0.97, 35.93], [-6.1, 3.72, 35.93], [-7.82, 0.91, 33.97], [-6.1, 1.77, 33.97], [-6.1, 3.66, 33.97], [-7.82, 4.51, 33.97], [-7.78, 0.94, 32.1], [-6.08, 3.86, 31.98], [-6.12, 1.9, 31.16], [-7.89, 4.64, 30.88], [-9.57, 0.08, 29.99], [-7.92, 2.7, 30.08], [-6.49, 2.78, 27.8], [-7.54, 1.55, 28.65], [-9.54, 4.02, 45.94], [-11.26, 4.06, 46.58], [-11.26, 0.91, 44.07], [-9.54, 3.73, 44.15], [-9.54, 1.8, 43.11], [-11.26, 4.63, 42.95], [-12.98, 5.47, 41.94], [-11.26, 2.74, 42.0], [-12.98, 0.06, 40.02], [-9.54, 1.95, 40.02], [-11.26, 2.81, 40.02], [-11.26, 4.7, 40.02], [-12.98, 5.49, 38.06], [-11.26, 2.74, 38.06], [-9.54, 1.86, 36.99], [-11.26, 4.61, 36.99], [-11.26, 0.97, 35.93], [-9.54, 3.72, 35.93], [-11.26, 0.91, 33.97], [-9.54, 1.77, 33.97], [-9.54, 3.66, 33.97], [-11.26, 4.51, 33.97], [-11.31, 0.96, 32.07], [-9.58, 3.76, 32.06], [-9.56, 1.82, 31.21], [-11.26, 4.62, 30.82], [-12.97, 0.05, 29.85], [-11.05, 2.68, 29.82], [-9.03, 1.33, 27.63], [-10.61, 2.2, 28.08], [-12.98, 4.02, 45.94], [-0.94, 4.06, 46.58], [-0.94, 0.91, 44.07], [-12.98, 3.73, 44.15], [-12.98, 1.8, 43.11], [-0.94, 4.63, 42.95], [-2.66, 5.47, 41.94], [-0.94, 2.74, 42.0], [-2.66, 0.06, 40.02], [-12.98, 1.95, 40.02], [-0.94, 2.81, 40.02], [-0.94, 4.7, 40.02], [-2.66, 5.49, 38.06], [-0.94, 2.74, 38.06], [-12.98, 1.86, 36.99], [-0.94, 4.61, 36.99], [-0.94, 0.97, 35.93], [-12.98, 3.72, 35.93], [-0.94, 0.91, 33.97], [-12.98, 1.77, 33.97], [-12.98, 3.66, 33.97], [-0.94, 4.51, 33.97], [-0.96, 1.02, 31.99], [-12.97, 3.7, 31.95], [-12.95, 1.82, 30.99], [-0.91, 4.66, 30.85], [-2.69, 5.49, 29.9], [-0.81, 2.75, 29.66], [-12.34, 2.59, 27.44], [-0.31, 2.63, 27.93], [-2.66, 4.02, 45.94], [-4.38, 4.06, 46.58], [-4.38, 0.91, 44.07], [-2.66, 3.73, 44.15], [-2.66, 1.8, 43.11], [-4.38, 4.63, 42.95], [-6.1, 5.47, 41.94], [-4.38, 2.74, 42.0], [-6.1, 0.06, 40.02], [-2.66, 1.95, 40.02], [-4.38, 2.81, 40.02], [-4.38, 4.7, 40.02], [-6.1, 5.49, 38.06], [-4.38, 2.74, 38.06], [-2.66, 1.86, 36.99], [-4.38, 4.61, 36.99], [-4.38, 0.97, 35.93], [-2.66, 3.72, 35.93], [-4.38, 0.91, 33.97], [-2.66, 1.77, 33.97], [-2.66, 3.66, 33.97], [-4.38, 4.51, 33.97], [-4.38, 1.0, 32.01], [-2.59, 3.65, 31.96], [-2.65, 1.86, 30.8], [-4.28, 4.62, 31.0], [-6.49, 0.34, 29.67], [-4.49, 2.81, 29.9], [-3.05, 2.56, 27.5], [-4.7, 2.8, 28.01]], "largest_force_eV_per_A": 0.07}, "notes_on_the_results": {"warnings": ["InGaO₃'s bare levels, and so the dipole, are those of its partly filled plane, and may be far from a real surface's. So may the line-up, where the crystals hardly bond.", "The joined cell has rearranged, moving an atom of Ga in InGaO₃ by 1.5 Å, and another search could end elsewhere.", "The crystals have begun to react or mix, and the values include that. These atoms have lost at least half of their shortest bonds to their own crystal, and are bonded to the other: 1 O of InGaO₃ (from Ga to Mg)."]}, "run_times": ["structure search with the learned potential PET-MAD and D3 (264 atoms): 649 s on 16 vCPUs (AMD EPYC).", "r²SCAN+rVV10 potentials and edges of a bulk crystal in our DFT code, 2 runs (6 to 10 atoms): 3 to 6 s each on 16 vCPUs (AMD EPYC).", "HSE06 band edges of a bulk crystal in our DFT code, 2 runs (6 to 10 atoms): 5 to 8 s each on 16 vCPUs (AMD EPYC, Intel Xeon).", "r²SCAN+rVV10 relaxation of a slab in our DFT code, 3 runs (120 to 264 atoms): 148 to 1,226 s each on 16 vCPUs (Intel Xeon).", "r²SCAN+rVV10 single point of a slab in our DFT code, 3 runs (120 to 264 atoms): 64 to 356 s each on 16 vCPUs (AMD EPYC)."]}